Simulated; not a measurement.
{"series": "Adsorption of compounds of Al on TiN(111), with a full layer of NH in the places of the next N, beyond DFT", "what_changes": "the ligands", "about": "These values are gathered from the members' own records, and the series may have further members that aren't given here. A pair of members is compared in the methods that have both. The methods disagree on it if two put it in opposite orders, each by more than any stated margin, and it's otherwise too close to tell if one is within that margin. Signs are counted likewise. A percentage is null where the mean size is within the margin. Agreement between methods doesn't show that they're right.", "quantities": [{"quantity": "adsorption energy, in eV", "methods_and_checks": ["Plane-wave PAW DFT, with one adsorbate in a periodic slab's cell. A learned potential proposed the poses, r²SCAN+rVV10 relaxed the best, and the other functionals took its lowest structure, which they relaxed again on metals and left as it was elsewhere, so another form may be lower in them. Each value is for the lowest structure found in which the adsorbate stays whole, counted from the clean slab and the free adsorbate, and is negative for binding. A member that reacted in every start, or in effect in its lowest structure, is missing. Reactions weren't searched for and no barrier was calculated, so a member with no remark on a lower product may be only metastable too. Members can also differ in their cell, as each one's coverage shows, and unlike surfaces in their slab's thickness and in how fully they're ended. The methods beyond DFT are single points on r²SCAN+rVV10's structures. The RPA takes the whole slab and PBEsol's orbitals, and rSE adds renormalised single excitations. A CCSD(T)-corrected value is RPA+rSE's on the slab, or failing that r²SCAN+rVV10's, plus CCSD(T)'s difference from it on a capped cluster."], "members": [{"member": "AlCl3", "note": "1.1 per nm²; Al bonded to the surface's N at 1.86 Å, hydrogen-bonded, with 1 N–H bond of the slab opened; counted from the monomer, though its vapour can be largely dimers; in r²SCAN+rVV10 its class is unchecked against measurements; in RPA its class is unchecked against measurements", "RPA": -2.1, "r²SCAN+rVV10": -2.37, "rev-vdW-DF2": -2.15, "vdW-DF2": -1.74}, {"member": "AlMe2Cl", "note": "1.1 per nm²; Al bonded to the surface's N at 1.93 Å, hydrogen-bonded, with 1 N–H bond of the slab opened; counted from the monomer, though its vapour can be largely dimers; in r²SCAN+rVV10 its class is unchecked against measurements; in RPA its class is unchecked against measurements", "RPA": -1.24, "r²SCAN+rVV10": -1.5, "rev-vdW-DF2": -1.28, "vdW-DF2": -0.93}, {"member": "AlMe3", "note": "1.1 per nm²; Al bonded to the surface's N at 2.04 Å; counted from the monomer, though its vapour can be largely dimers; in r²SCAN+rVV10 its class is unchecked against measurements; in RPA its class is unchecked against measurements", "RPA": -0.74, "r²SCAN+rVV10": -1.0, "rev-vdW-DF2": -0.8, "vdW-DF2": -0.47}], "agreement": {"margin": 0.05, "all methods": {"on_each_member's_sign": {"agree": 3, "disagree": 0}, "on_each_pair's_order": {"agree": 3, "disagree": 0}}, "r²SCAN+rVV10 against RPA": {"on_each_member's_sign": {"agree": 3, "disagree": 0}, "on_each_pair's_order": {"agree": 3, "disagree": 0}, "mean_difference": -0.263, "mean_absolute_difference_as_percent_of_the_mean_size": 19.4, "mean_absolute_difference_in_changes_between_members_as_percent_of_their_mean_size": 0.7}, "rev-vdW-DF2 against RPA": {"on_each_member's_sign": {"agree": 3, "disagree": 0}, "on_each_pair's_order": {"agree": 3, "disagree": 0}, "mean_difference": -0.05, "mean_absolute_difference_as_percent_of_the_mean_size": 3.7, "mean_absolute_difference_in_changes_between_members_as_percent_of_their_mean_size": 1.5}, "vdW-DF2 against RPA": {"on_each_member's_sign": {"agree": 3, "disagree": 0}, "on_each_pair's_order": {"agree": 3, "disagree": 0}, "mean_difference": 0.313, "mean_absolute_difference_as_percent_of_the_mean_size": 23.0, "mean_absolute_difference_in_changes_between_members_as_percent_of_their_mean_size": 6.6}}}]}